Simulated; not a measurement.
{"formula": "Sr2AgSn3", "space_group": "Fmmm", "property": "plasma frequency and Fermi velocity", "method": {"name": "r²SCAN", "program": "The DFT code and BoltzTraP2 26.3.1", "known_error": "In our tests on 28 metals, its plasma frequencies missed the measured ones by 13% in the median and were mostly too high, most of all in the magnets Fe and FeSn, at 1.7 and 2.6 times the measured."}, "notes": ["BoltzTraP2 interpolated the bands from 258 irreducible k-points. The sums over the Fermi surface are at 300 K, without spin–orbit coupling. The plasma frequency is Drude's, unscreened. All electrons are taken to have one mean free path λ, which isn't calculated. Correlations that make electrons heavier are left out."], "values": {"plasma_frequency_eV": 1.84, "rms_fermi_velocity_1e5_m_per_s": 4.1, "resistivity_times_mean_free_path_1e-16_ohm_m2": 62.5, "lowest_plasma_frequency_eV": 1.36, "highest_plasma_frequency_eV": 2.24, "resistivity_times_mean_free_path_along_best_axis_1e-16_ohm_m2": 42.4, "resistivity_times_mean_free_path_along_worst_axis_1e-16_ohm_m2": 131}, "structure": {"cell": {"a": 9.52, "b": 9.502, "c": 16.444}, "sites": [["Sr", "8f", 0.25, 0.25, 0.25], ["Sr", "8g", 0.2452, 0, 0], ["Ag", "8i", 0, 0, 0.3329], ["Sn", "8i", 0, 0, 0.1699], ["Sn", "16m", 0, 0.2429, 0.4151]], "relaxed_in": "r²SCAN", "starting_structure": "a guess, made by putting other elements into a known structure and scaling its cell"}, "ground_state": {"method": "r²SCAN", "program": "dft", "energy_above_hull_meV_per_atom": 12, "magnetic_order": "none"}, "notes_on_the_results": {"notes": ["The plasma frequency is 2.24 eV along b, 1.80 along c and 1.36 along a, with a root mean square of 1.84. On their own k-mesh, these sums have 0.24 states per eV and atom at the Fermi level.", "The resistivity times λ is 42.4 × 10⁻¹⁶ Ω m² along b, 59.4 along c and 131 along a, with a harmonic mean of 62.5."]}, "run_times": {"this_property": ["r²SCAN single point with band energies, 5 runs (12 atoms, 128 k-points): from 12 s (bands at 45 k-points) to 62 s (bands at 320 k-points) on 16 vCPUs (Intel Xeon), summing to 3.0 min.", "BoltzTraP2, band interpolation and Boltzmann transport, 3 runs (12 atoms, 6 bands): from 2 s (45 irreducible k-points) to 5 s (258 irreducible k-points) on 4 vCPUs (AMD EPYC), summing to 9 s.", "Together these used 48 vCPU-minutes."]}}